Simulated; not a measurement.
{"film": "amorphous InGaZnO₄ of low density (5.24 g/cm³)", "defect": "one added O", "series": "Added O atoms in amorphous InGaZnO₄ of low density (5.24 g/cm³), from site to site", "method": "Plane-wave PAW DFT in our DFT code, at the one k-point (¼, ¼, ¼) and at the film's own fixed lattice. r²SCAN found the structures, with the middle of a smooth cutoff at 330 eV in the searches and then at 540 eV. HSE06, DD-PBE0 and HISS are single points at those structures, at 510 eV. DD-PBE0 has 1/ε∞ = 0.307 of exact exchange, by the film's calculated ε∞, and HISS is a double range-separated hybrid. An even number of electrons was relaxed without spin, and then tested for a lower magnetic state in r²SCAN, but in the hybrids only at a peroxide's saddles with a narrow gap. \"HSE06, relaxed\" is no single point, but has each structure converged again in HSE06. At each charge DFT relaxed starting structures about the site. Where a first round of those gave a form of the wanted sort, with an even number of electrons, a learned potential proposed more. The lowest form of that sort was taken, which needn't be the lowest in the cell. Where hops were searched, it then settled, step by step, into any lower minimum that it reaches with its charge kept, either over less than 0.2 eV or, if that minimum is no hop away, by a way no higher than its lowest hop. The film wasn't annealed about it. At −2 the added O is an oxide ion like the rest, and is taken to be the one that is left over when all O are matched to the perfect film's sites by the least movement. At 0 two O are bonded, as a peroxide. The first starts lay within about 3.5 Å of the chosen O, and were followed wherever they relaxed to. The charge −1, which has one hole within 4.2 Å of the added O, was searched from their forms. A single hole counts as trapped if two atoms have at least 0.45 of its spin in r²SCAN, by Hirshfeld's moments. r²SCAN tends to spread a hole, and to distort the film too little about it. It may find none where a hybrid would, and the hybrids' single points may bind one too weakly. That, or a missed form, would make the correlation energy U too low. So a hole was also relaxed in HSE06 directly, with the metals pushed back from one O near the defect, and the spin set there. It began from r²SCAN's lowest minimum, or from the form with no hole, and r²SCAN's starts may include its result. In \"HSE06, relaxed\", levels and comparisons between sites take the lower of the two forms, unless that hole went over 4.2 Å away. Where it's over 0.1 eV the lower, those comparisons leave out the other methods' values that involve this charge, as a film's means always do. They leave out those values in every method where HSE06's hole didn't stay at the defect, and r²SCAN's lies over 0.2 eV above one that spread or went elsewhere. A hop moves the defect by over 1.5 Å, or changes which anions are bonded to each other. It keeps its charge all the way, and in r²SCAN has a barrier back of at least 0.15 eV. Ways on which the charge leaves for a band weren't aimed at, and don't count. An oxide ion often moves by pushing on the next, so any O within 3 Å of it may make that move. But where the spare's own place moves no more than 1.5 Å, it's called a rearrangement, and isn't ranked among the ion's hops. A peroxide's paths were searched without spin, so a lower one on which its two holes part would be missed. A hop's barrier is r²SCAN's highest saddle over the start, with no zero-point energy or correction for images. Where it has several, those within 0.1 eV of that one were tested too, and some lower ones, as where its prefactor is large. So was every saddle at which a peroxide's bond is over 1.6 Å long, or shared with a third O, as the hybrids raise those. Its rate adds the waiting time over any of them that lengthens the wait by a quarter or more in some method. An untested one may still be the slowest. A rate is along that one way, and counts no time in any minimum but the start. A hop's end may fall further. A single hop may be undone, so these aren't the activation energies of diffusion. Climbing-image nudged elastic bands (NEBs) ran towards the likeliest neighbouring minima. A saddle was sought at each hump, and any that converged was relaxed down both sides, until saddles, or NEBs with no hump, joined the two ends, or a few rounds had run. The lowest hops found are given, with each sort of end in turn. Rates are from harmonic transition-state theory with quantum modes and no thermal expansion, times Skodje and Truhlar's tunnelling factor for a parabolic barrier. A prefactor is one saddle's rate divided by exp(−barrier/kT), so it includes the zero-point energy, which the barrier leaves out. Every method's rate has r²SCAN's prefactor, in which any other mode within 15 cm⁻¹ of zero counts as 15. The modes are the whole cell's, at the lower cutoff. Structures and charges are r²SCAN's. A way that was still unjoined after a few rounds of NEBs was dropped, unless those put it under every joined hop, in which case more were run. In, Ga and Zn count as bonded to O, F or N within 2.65, 2.35 and 2.5 Å, and to Cl within 0.35 more. Two anions are bonded within 2.1 Å, or 2.3 with Cl. A metal's count of O leaves out an added O₂. Its bond to O is broken or made if it passes that length by 0.15 Å on both sides.", "film's_making": "The film is modelled by 8 cubic, periodic and stoichiometric cells of 168 atoms, with no surface and no hydrogen of their own. A learned potential cooled each from a melt, at 10 K/ps from 1,900 to 700 K, in a swollen box that it then released, which left it less dense, with wider voids. r²SCAN relaxed the cells to zero pressure, though a cube keeps a shear stress of about 1 GPa, and aged them: it put a vacancy (neutral, and +2) or a proton at each O, or a hydride beside each metal atom, relaxed, undid that and relaxed again, and kept any form that was over 0.04 eV lower with no O–O or metal–metal bond. A wider search can still find lower ones. A sputtered or ALD film isn't made so, and its structure may differ.", "known_errors": "At 14 sites of seven such defects in two compositions, r²SCAN's search was repeated with about twice the starts and paths. Two, of F and Cl in an O's place, found lower starts and hadn't ended. Of the others' 14 lowest barriers, eight stayed within 0.05 eV, and six fell, by 3 to 23%, so a lower hop is often missed. Converged again in cells four times as large, in r²SCAN at the lower cutoff, 13 barriers moved by 0.06 eV (root mean square; 4% of their mean), and one of them by about 20%. Another, which moves 26 atoms, didn't converge there. At the same structures, 94 r²SCAN barriers, none of them O₂'s, differed in VASP by 0.05 eV (root mean square; 4% of their mean), and the oxide ion's by 9%. Against the RPA at the same structures, 131 barriers of F, Cl, N₂ and the oxide ion differed by 8% in r²SCAN, 4% in HSE06, 5% in DD-PBE0 and 14% in HISS (root mean squares, over their mean of 1.3 eV). But 31 of a peroxide were on average 5% under the RPA's in r²SCAN, and 28% over it in HSE06, 33% in DD-PBE0 and 55% in HISS. These defects' prefactors weren't tested, and nor was the harmonic approximation.", "lab_check": "We know of no measured barrier or rate that is surely this defect's, so these values are unchecked.", "cell": {"atoms": "In24 Ga24 Zn24 O96", "side_Å": 13.5, "film's_density_g/cm³": 5.24}, "site": "cell 4, site 124, an O that was chosen at random, apart from its cell's others", "charges": [{"charge": "−2", "start": {"it_is": "an oxide ion", "its_anions": [{"atom": "O", "its_metals_(and_how_many_O_each_has)": "Ga at 1.90 Å (4 O), Zn at 2.16 Å (5 O), In at 2.21 Å (5 O), In at 2.39 Å (6 O)", "Bader_charge_e": -1.32}]}, "other_charges'_lowest_forms,_with_electrons_at_the_conduction_edge": {"0": {"away_Å": 6.2, "over_this_start,_with_that_move_but_no_barrier_eV": {"r²SCAN": 1.85, "HSE06": 2.1, "DD-PBE0": 3.08, "HISS": 2.7, "HSE06, relaxed": 2.19}}, "−1": {"away_Å": 0.5, "over_this_start,_with_that_move_but_no_barrier_eV": {"r²SCAN": 1.18, "HSE06": 1.49, "DD-PBE0": 1.93, "HISS": 1.68, "HSE06, relaxed": 1.53}}}, "search": "43 relaxations at neighbouring places, 30 NEBs and 30 saddles, some of which may be the same", "hops": [{"hop": "the spare oxide ion moves on", "the_spare's_place_moves,_whichever_O_takes_it,_by_Å": 7.5, "saddles_on_the_way": 2, "film's_change": {"furthest_move": "O by 2.39 Å", "move_over_0.5_Å": "11 O, 2 Ga, 3 In and 1 Zn", "bonds_broken": "4 In–O and 4 Zn–O", "bonds_made": "4 In–O and 4 Zn–O"}, "saddle": {"its_unstable_mode_moves_most": "O", "moving_O's_metals": "Ga at 1.83 Å (4 O), In at 2.13 Å (6 O), In at 2.42 Å (6 O)", "atoms_within_3.5_Å_of_the_moving_O_xyz": "O 0.00 0.00 0.00; Ga -0.47 1.68 0.55; In -0.43 -1.94 -0.76; In 1.10 0.93 -1.95; O 1.31 -1.33 -1.84; Zn 1.12 -0.56 2.33; O -0.12 2.51 -1.09; O 1.07 2.24 1.52; O -1.31 -2.35 1.11; O 2.74 -0.32 1.39; O -2.86 -1.44 -0.86; O -1.97 2.38 1.26; Ga -2.98 -1.47 1.01; Zn 2.95 1.60 0.92", "imaginary_wavenumber_cm⁻¹": 122}, "end": {"it_is": "an oxide ion", "its_anions": [{"atom": "O", "its_metals_(and_how_many_O_each_has)": "Ga at 1.78 Å (4 O), In at 1.98 Å (4 O)", "Bader_charge_e": -1.25}]}, "end_over_the_start_eV": {"r²SCAN": 0.45, "HSE06": 0.36, "DD-PBE0": 0.33, "HISS": 0.31, "HSE06, relaxed": 0.37}, "barrier_eV": {"r²SCAN": 1.01, "HSE06": 0.95, "DD-PBE0": 0.92, "HISS": 0.91}, "barrier's_range_across_methods": {"eV": 0.1, "percent_of_their_mean": 10}, "repeats": [{"method": "r²SCAN in VASP 6.6.1, with its usual PAW potentials (In_d, Ga_d, Zn and O), at 600 eV and at the same k-point and structures. Where a filled level lies within 0.5 eV of the conduction edge, the lower of a singlet and a triplet is taken. A charged cell's PBEsol start warns of BRMIX, as it begins from neutral atoms.", "barrier_eV": 1.12}], "zero-point_change_eV": 0.03, "rates": {"100 °C": {"prefactor_THz": 45.0, "log10_of_the_rate_per_second": {"r²SCAN": 0.0, "HSE06": 0.8, "DD-PBE0": 1.2, "HISS": 1.3}, "range_in_decades": 1.3}, "250 °C": {"prefactor_THz": 61.0, "log10_of_the_rate_per_second": {"r²SCAN": 4.0, "HSE06": 4.6, "DD-PBE0": 4.9, "HISS": 5.0}, "range_in_decades": 0.9}, "400 °C": {"prefactor_THz": 70.0, "log10_of_the_rate_per_second": {"r²SCAN": 6.3, "HSE06": 6.7, "DD-PBE0": 6.9, "HISS": 7.0}, "range_in_decades": 0.7}}, "notes": ["At the saddle, relaxing in HSE06 led to another structure, with a move of 0.7 Å, so that has no value.", "Much of the cell rearranges on the way, so its barrier and prefactor may depend strongly on the cell's size."]}, {"hop": "the spare oxide ion moves on", "the_spare's_place_moves,_whichever_O_takes_it,_by_Å": 4.66, "saddles_on_the_way": 2, "film's_change": {"furthest_move": "O by 2.52 Å", "move_over_0.5_Å": "6 O, 1 Ga, 3 In and 1 Zn", "bonds_broken": "2 In–O, 1 Ga–O and 3 Zn–O", "bonds_made": "4 In–O, 2 Ga–O and 2 Zn–O"}, "saddle": {"its_unstable_mode_moves_most": "O", "moving_O's_metals": "Zn at 1.89 Å (4 O), Zn at 1.95 Å (5 O), In at 2.09 Å (6 O)", "atoms_within_3.5_Å_of_the_moving_O_xyz": "O 0.00 0.00 0.00; Zn 1.57 0.36 -0.99; Zn -0.02 -1.92 -0.30; In -2.04 0.35 0.27; O 1.79 -1.62 -1.35; O -1.83 -2.04 0.52; O -2.48 0.33 -1.75; O -1.73 2.57 0.27; O 2.93 1.04 0.21; O 1.10 1.41 -2.60; In -0.99 1.18 -2.76; O 1.25 -2.80 1.07; O -2.57 0.03 2.30", "imaginary_wavenumber_cm⁻¹": 61}, "end": {"it_is": "an oxide ion", "its_anions": [{"atom": "O", "its_metals_(and_how_many_O_each_has)": "In at 2.10 Å (5 O), In at 2.13 Å (6 O), In at 2.27 Å (6 O)", "Bader_charge_e": -1.26}]}, "end_over_the_start_eV": {"r²SCAN": 0.71, "HSE06": 0.76, "DD-PBE0": 0.79, "HISS": 0.92, "HSE06, relaxed": 0.76}, "barrier_eV": {"r²SCAN": 1.13, "HSE06": 1.11, "DD-PBE0": 1.13, "HISS": 1.21, "HSE06, relaxed": 1.11}, "barrier's_range_across_methods": {"eV": 0.1, "percent_of_their_mean": 9}, "zero-point_change_eV": 0.02, "rates": {"100 °C": {"prefactor_THz": 2.0, "log10_of_the_rate_per_second": {"r²SCAN": -2.9, "HSE06": -2.7, "DD-PBE0": -2.9, "HISS": -4.0, "HSE06, relaxed": -2.7}, "range_in_decades": 1.3}, "250 °C": {"prefactor_THz": 2.2, "log10_of_the_rate_per_second": {"r²SCAN": 1.5, "HSE06": 1.7, "DD-PBE0": 1.5, "HISS": 0.7, "HSE06, relaxed": 1.7}, "range_in_decades": 1.0}, "400 °C": {"prefactor_THz": 2.3, "log10_of_the_rate_per_second": {"r²SCAN": 3.9, "HSE06": 4.1, "DD-PBE0": 3.9, "HISS": 3.3, "HSE06, relaxed": 4.1}, "range_in_decades": 0.7}}}], "barriers_of_the_other_hops_that_were_found,_in_r²SCAN_at_the_lower_cutoff_eV": [1.16, 1.18, 1.38, 1.49, 1.51], "notes": ["While its hops were searched, it settled 0.09 eV under the first search's lowest form, in r²SCAN, and they start from there.", "r²SCAN's search also met a minimum 0.11 eV under the start, with the defect 0.4 Å away and 3 of the atoms moved by over 0.5 Å."]}, {"charge": "0", "start": {"it_is": "a peroxide ion", "bonds": ["O–O at 1.522 Å"], "its_anions": [{"atom": "O", "its_metals_(and_how_many_O_each_has)": "Zn at 1.96 Å (4 O), Zn at 2.10 Å (4 O), In at 2.23 Å (6 O)", "Bader_charge_e": -0.76}, {"atom": "O", "its_metals_(and_how_many_O_each_has)": "Zn at 2.01 Å (4 O), In at 2.32 Å (6 O)", "Bader_charge_e": -0.7}]}, "other_charges'_lowest_forms,_with_electrons_at_the_conduction_edge": {"−1": {"away_Å": 6.4, "over_this_start,_with_that_move_but_no_barrier_eV": {"r²SCAN": -0.67, "HSE06": -0.61, "DD-PBE0": -1.15, "HISS": -1.03, "HSE06, relaxed": -0.66}}, "−2": {"away_Å": 6.2, "over_this_start,_with_that_move_but_no_barrier_eV": {"r²SCAN": -1.85, "HSE06": -2.1, "DD-PBE0": -3.08, "HISS": -2.7, "HSE06, relaxed": -2.19}}}, "search": "36 relaxations at neighbouring places, 19 NEBs and 20 saddles, some of which may be the same", "hops": [{"hop": "the O–O bond passes to another pair of O", "saddles_on_the_way": 1, "film's_change": {"furthest_move": "O by 1.76 Å", "move_over_0.5_Å": "2 O and 1 Zn", "bonds_broken": "1 Zn–O", "bonds_made": "2 Zn–O"}, "saddle": {"its_unstable_mode_moves_most": "O", "bonds": ["O–O at 1.904 Å", "O–O at 2.064 Å"], "its_anions": [{"atom": "O", "its_metals_(and_how_many_O_each_has)": "Ga at 1.83 Å (4 O), In at 2.17 Å (5 O), Zn at 2.24 Å (4 O)", "Bader_charge_e": -1.0}, {"atom": "O", "its_metals_(and_how_many_O_each_has)": "Zn at 1.97 Å (4 O), Zn at 1.99 Å (5 O), In at 2.26 Å (6 O)", "Bader_charge_e": -0.74}, {"atom": "O", "its_metals_(and_how_many_O_each_has)": "Zn at 2.03 Å (4 O), Zn at 2.11 Å (5 O), In at 2.17 Å (6 O)", "Bader_charge_e": -1.03}], "moving_O's_metals": "Zn at 1.97 Å (4 O), Zn at 1.99 Å (5 O), In at 2.26 Å (6 O)", "atoms_within_3.5_Å_of_the_moving_O_xyz": "O 0.00 0.00 0.00; O 1.16 -1.38 0.61; Zn 1.09 -0.65 -1.51; Zn -1.99 -0.05 0.15; O -1.07 1.43 -1.04; In 0.75 2.13 -0.07; O 1.98 1.04 -1.47; O -1.91 -2.05 0.11; Ga 2.19 -0.40 1.77; O -2.05 0.82 2.00; O 2.32 1.36 1.32; In -0.36 -2.82 1.14; O 0.63 -1.86 -2.84; Zn -1.08 1.28 -3.06", "imaginary_wavenumber_cm⁻¹": 242}, "end": {"it_is": "a peroxide ion", "bonds": ["O–O at 1.505 Å"], "its_anions": [{"atom": "O", "its_metals_(and_how_many_O_each_has)": "Zn at 2.04 Å (4 O), Zn at 2.20 Å (5 O), In at 2.55 Å (6 O)", "Bader_charge_e": -0.73}, {"atom": "O", "its_metals_(and_how_many_O_each_has)": "Ga at 1.84 Å (4 O), In at 2.18 Å (5 O)", "Bader_charge_e": -0.74}]}, "end_over_the_start_eV": {"r²SCAN": 0.65, "HSE06": 0.69, "DD-PBE0": 0.69, "HISS": 0.74, "HSE06, relaxed": 0.69}, "barrier_eV": {"r²SCAN": 1.28, "HSE06": 1.72, "DD-PBE0": 1.86, "HISS": 2.09, "HSE06, relaxed": 1.71}, "barrier's_range_across_methods": {"eV": 0.82, "percent_of_their_mean": 47}, "repeats": [{"method": "r²SCAN in VASP 6.6.1, with its usual PAW potentials (In_d, Ga_d, Zn and O), at 600 eV and at the same k-point and structures. Where a filled level lies within 0.5 eV of the conduction edge, the lower of a singlet and a triplet is taken. A charged cell's PBEsol start warns of BRMIX, as it begins from neutral atoms.", "barrier_eV": 1.28}], "zero-point_change_eV": -0.03, "rates": {"100 °C": {"prefactor_THz": 11.0, "log10_of_the_rate_per_second": {"r²SCAN": -4.2, "HSE06": -10.2, "DD-PBE0": -12.1, "HISS": -15.3, "HSE06, relaxed": -10.0}, "range_in_decades": 11.0}, "250 °C": {"prefactor_THz": 9.5, "log10_of_the_rate_per_second": {"r²SCAN": 0.7, "HSE06": -3.6, "DD-PBE0": -4.9, "HISS": -7.2, "HSE06, relaxed": -3.5}, "range_in_decades": 7.9}, "400 °C": {"prefactor_THz": 9.0, "log10_of_the_rate_per_second": {"r²SCAN": 3.4, "HSE06": 0.1, "DD-PBE0": -1.0, "HISS": -2.7, "HSE06, relaxed": 0.2}, "range_in_decades": 6.1}}}], "barriers_of_the_other_hops_that_were_found,_in_r²SCAN_at_the_lower_cutoff_eV": [1.33, 1.41, 1.45, 1.48, 1.55, 1.82], "notes": ["In r²SCAN, HSE06, DD-PBE0, HISS and relaxed HSE06, another charge's lowest form lies under the top of every hop that was found, so it may sooner change its charge in a film that has free electrons. Doing so in place may take more."]}], "note_on_the_runs": "A run of rough relaxations has up to four, with the time of all and the steps of the longest.", "run_times": ["rough r²SCAN relaxations of a search, in our DFT code, 21 runs (169 atoms): 214 to 4,248 s each on 4 vCPUs (AMD EPYC, Intel Xeon).", "rough r²SCAN bands, with their saddles and descents, in our DFT code, 49 runs (169 atoms): 292 to 6,589 s each on 4 vCPUs (AMD EPYC, Intel Xeon).", "r²SCAN saddle search and single point, in our DFT code, 3 runs (169 atoms): 220 to 1,041 s each on 8 vCPUs (AMD EPYC, Intel Xeon).", "single points in HSE06, DD-PBE0, HISS, with the search for lower states, in our DFT code, 6 runs (169 atoms): 41 to 53 s each on one H100.", "HSE06 saddle search and single point, in our DFT code, 3 runs (169 atoms): 36 to 86 s each on one H100.", "r²SCAN relaxation and single point, in our DFT code, 3 runs (169 atoms): 427 to 674 s each on 8 vCPUs (Intel Xeon).", "HSE06 relaxation and single point, in our DFT code, 3 runs (169 atoms): 23 s each on one H100.", "the whole cell's rough r²SCAN force constants, by finite differences, in our DFT code, 5 runs (169 atoms): 176 to 262 s each on one H100."]}